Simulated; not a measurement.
{"formula": "AgB4O6F", "space_group": "C2", "property": "a calculation that gave no result", "of": {"calculation": "a search for hops corrected by DFT", "settings": {"ion": "Ag", "by": "interstitial", "directions": 1}}, "method": {"name": "a search for hops corrected by DFT, for the crystal as relaxed in r²SCAN", "program": "UPET 0.3.1, and the DFT code"}, "notes": ["The remaining notes are on the crystal's structure and ground state.", "r²SCAN puts Cu's and Ag's filled d levels too high, so such a compound's gap is typically 0.8 to 1.5 eV too narrow, and can close."], "structure": {"cell": {"a": 11.402, "b": 6.558, "c": 7.847, "beta": 109.31}, "sites": [["Ag", "4c", 0.1473, 0, 0.2229], ["B", "4c", 0.0604, 0.3124, 0.8246], ["B", "4c", 0.0968, 0.6654, 0.7868], ["B", "4c", 0.12, 0.5416, 0.2919], ["B", "4c", 0.1935, 0.0142, 0.8103], ["O", "4c", 0.0259, 0.7049, 0.2621], ["O", "4c", 0.0622, 0.3484, 0.2103], ["O", "4c", 0.0995, 0.1132, 0.8526], ["O", "4c", 0.1419, 0.468, 0.8283], ["O", "4c", 0.1873, 0.8058, 0.7982], ["O", "4c", 0.2127, 0.617, 0.2182], ["F", "4c", 0.1742, 0.5094, 0.4796]], "relaxed_in": "r²SCAN", "starting_structure": "a guess, made by putting other elements into another crystal's structure, and relaxing or resizing it with learned potentials"}, "ground_state": {"method": "r²SCAN", "program": "dft", "energy_above_hull_meV_per_atom": 1, "magnetic_order": "none"}, "notes_on_the_results": {"notes": ["No barrier is given for interstitial Ag, since one candidate hop's saddle wasn't reached or wasn't sought, and the learned potential's rough energy halfway along it, 0.15 eV in this supercell, leaves open that this hop gives a lower path, once 0.41 eV is allowed for that energy's error. The search ran in the learned potential PET-MAD, in a supercell of 72 atoms that repeats every 7.8 Å, with the crystal's lattice held. The interstitial is made by adding Ag⁺, against a uniform background charge. As the potential relaxes it in this supercell, without DFT, the interstitial can rest in several forms. Form A is a pair of Ag atoms 2.75 Å apart that share one Ag site. Form B, which is 0.05 eV higher, is at (0.00, 0.88, 0.00), with 4 O at 2.37 to 2.53 Å, 1 more O at 2.86 Å, 6 B at 2.87 to 3.31 Å and 2 Ag at 2.71 Å. Form C, which is 0.30 eV higher, is at (0.16, 0.89, 0.47), with 2 F at 2.25 to 2.61 Å and 2 O at 2.26 to 2.43 Å. Form D, which is 0.38 eV higher, is at (0.50, 0.43, 0.50), with 4 O at 2.38 to 2.71 Å, 2 more O at 2.93 Å, 4 B at 2.88 to 2.91 Å and 2 Ag at 2.96 Å. Form E is 0.72 eV higher. In r²SCAN, form A is the lowest, and form B is 0.05 eV higher, form C is 0.34 eV higher, form D is 0.34 eV higher and form E is 0.64 eV higher. Energies are counted from the interstitial's lowest form, and the potential's values, in the same supercell, are in brackets. Those values, all of the potential's other figures below and the lengths of the hops come from structures that the potential relaxed and DFT didn't. The interstitial's hops calculated in r²SCAN are one from form A to form B, of 1.31 Å, with its saddle at 0.05 eV (0.05); one from form A to form C, in which 2 atoms move together, by 1.67 and 1.53 Å, at 0.33 eV (0.30); one from form A to form C, in which 2 atoms move, but not in step, by 2.67 and 1.53 Å, at 0.34 eV (0.31). The potential's own energies, on structures that it relaxed and DFT didn't, give 0.31 eV in this supercell. Taken as they stand, DFT's give a path in the (2 0 −1) plane at 0.34 eV. That figure is at best an upper limit, and doesn't count as a value. In the supercell the potential has 0.30 eV for the saddle that limits its own easiest path, and on the same structures, with no atom moved, a second potential, PET-OMat, has 0.36 eV."]}, "run_times": {"this_calculation": ["The learned potential PET-MAD, relaxations and nudged elastic bands for an interstitial's hops, then single points of the smaller cell in PET-OMat (73 atoms, at least 9 paths, minima and saddles relaxed again with 289 atoms): 34 min on 16 vCPUs (Intel Xeon).", "The learned potential PET-MAD, finite-difference Hessian to precondition DFT's steps, 8 runs (73 atoms): 65 to 76 s each on 4 vCPUs (AMD EPYC), summing to 9.5 min.", "r²SCAN single point, 16 runs (73 atoms, 1 k-point, charged cell): 10 to 14 s each on 4 vCPUs (AMD EPYC), summing to 3.3 min.", "Together these used 9.9 vCPU-hours."]}}